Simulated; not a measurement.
{"material": "amorphous Si₅₈Sr₂₃Ta₁₉ oxide", "family": "silicate, aluminate and oxynitride glasses", "design": {"Al": 0, "Mg": 0, "Sr": 23, "La": 0, "Y": 0, "Sc": 0, "Ta": 19, "Ti": 0, "nitrogen": 0}, "nominal_atomic_percent": {"Si": 20.24, "Sr": 8.03, "Ta": 6.63, "O": 65.1}, "method": "One small cell of this glass, which a learned potential quenched from the melt. r²SCAN in the DFT code relaxed the atoms without spin, in a cell whose volume the potential had set, and HSE06 was run on the result. A gap lies between a cell's highest filled and lowest empty levels at Γ, so tail and defect states count. The formation energy is from the elements' crystals and O₂ and N₂ molecules, with no correction. The quench is many orders of magnitude faster than any real melt's, and the glass has no hydrogen or pores, so a deposited film may be denser or lighter. This composition may crystallise or unmix when it is really melted.", "check_against_measurements": "None of these values has been checked against measurements.", "atoms_in_the_cell": {"O": 53, "Si": 16, "Sr": 6, "Ta": 6}, "shows_crystalline_order": false, "formation_energy_ev_per_atom": -3.037, "r2scan_gap_ev": 4.021, "hse06_gap_ev": 5.187, "relaxation": {"converged": true, "steps": 11, "energy_change_ev": -0.212, "largest_force_left_ev_per_angstrom": 0.074}, "structure_from_the_learned_potential": {"cubic_cell_side_angstrom": 10.642, "positions_angstrom": {"O": [[10.001, 3.397, 0.713], [3.937, 0.948, 2.41], [8.743, 1.175, 5.123], [4.595, 8.568, 1.308], [0.819, 8.864, 8.222], [3.842, 10.026, 6.892], [10.616, 0.504, 7.071], [0.32, 3.399, 8.763], [3.889, 5.077, 6.268], [7.674, 3.614, 5.232], [5.281, 6.032, 2.305], [4.3, 2.439, 5.994], [8.252, 1.439, 7.636], [10.071, 0.956, 10.14], [3.088, 9.209, 3.426], [1.888, 1.025, 4.519], [2.208, 1.15, 9.733], [8.822, 9.536, 8.118], [8.031, 6.579, 2.672], [2.177, 3.797, 10.552], [2.905, 6.387, 4.224], [0.446, 6.21, 8.282], [7.644, 8.519, 5.426], [10.287, 2.903, 6.229], [7.353, 4.033, 1.369], [2.888, 6.812, 1.381], [6.822, 6.032, 5.642], [9.01, 9.692, 0.983], [8.107, 1.577, 1.173], [10.335, 7.598, 1.979], [6.249, 10.292, 7.648], [5.539, 7.905, 6.919], [8.958, 2.87, 3.161], [6.086, 4.097, 7.274], [8.75, 6.063, 0.112], [6.124, 6.95, 10.478], [7.439, 0.212, 9.859], [0.791, 9.938, 2.022], [9.296, 9.391, 3.562], [2.342, 7.195, 6.738], [10.473, 5.156, 2.699], [8.69, 4.906, 7.235], [4.593, 8.837, 9.233], [9.681, 6.949, 4.528], [10.2, 8.89, 5.984], [6.506, 1.805, 3.701], [1.273, 4.925, 5.945], [3.702, 3.414, 8.332], [4.204, 5.36, 10.045], [2.467, 7.298, 9.461], [4.654, 2.806, 0.129], [1.356, 1.831, 1.787], [5.376, 7.976, 4.286]], "Si": [[8.674, 3.054, 1.543], [10.031, 9.186, 2.126], [6.317, 7.558, 5.537], [9.639, 6.462, 2.977], [3.722, 3.814, 9.952], [7.671, 0.039, 8.267], [4.523, 3.719, 6.923], [10.279, 9.572, 7.417], [1.569, 7.411, 8.145], [7.304, 4.682, 6.372], [4.959, 9.219, 7.687], [8.727, 0.443, 0.222], [9.155, 8.444, 4.867], [2.601, 5.914, 5.751], [7.88, 2.315, 4.292], [9.458, 1.546, 6.536]], "Sr": [[5.106, 3.349, 2.415], [0.648, 5.784, 0.363], [2.413, 1.253, 7.195], [0.685, 3.294, 3.883], [4.665, 0.309, 0.093], [4.98, 0.236, 4.804]], "Ta": [[4.004, 7.436, 2.897], [0.94, 2.188, 10.583], [2.252, 0.253, 2.9], [4.159, 7.265, 10.525], [7.223, 5.99, 1.038], [10.555, 4.534, 7.403]]}}, "structure_relaxed_by_dft": {"cubic_cell_side_angstrom": 10.642, "positions_angstrom": {"O": [[10.025, 3.395, 0.717], [3.924, 0.964, 2.44], [8.747, 1.199, 5.074], [4.582, 8.532, 1.344], [0.852, 8.884, 8.163], [3.87, 10.032, 6.924], [10.617, 0.473, 6.981], [0.348, 3.426, 8.732], [3.892, 5.049, 6.243], [7.646, 3.603, 5.26], [5.217, 6.016, 2.37], [4.306, 2.41, 6.038], [8.282, 1.42, 7.601], [10.132, 0.939, 10.19], [3.053, 9.208, 3.445], [1.936, 1.075, 4.541], [2.243, 1.164, 9.768], [8.849, 9.537, 8.101], [8.053, 6.591, 2.52], [2.177, 3.819, 10.554], [2.844, 6.31, 4.205], [0.464, 6.22, 8.234], [7.576, 8.504, 5.435], [10.275, 2.914, 6.217], [7.374, 4.047, 1.3], [2.875, 6.787, 1.356], [6.798, 6.016, 5.662], [8.979, 9.685, 1.002], [8.136, 1.572, 1.191], [10.358, 7.632, 1.996], [6.273, 10.295, 7.67], [5.538, 7.89, 6.996], [8.93, 2.933, 3.147], [6.073, 4.087, 7.307], [8.808, 6.06, 10.583], [6.126, 6.981, 10.505], [7.491, 0.225, 9.855], [0.72, 10.033, 2.107], [9.22, 9.353, 3.574], [2.371, 7.178, 6.723], [10.502, 5.186, 2.681], [8.669, 4.894, 7.266], [4.603, 8.883, 9.282], [9.57, 6.892, 4.504], [10.163, 8.804, 5.965], [6.501, 1.824, 3.693], [1.275, 4.896, 5.967], [3.684, 3.433, 8.344], [4.215, 5.379, 10.069], [2.472, 7.332, 9.447], [4.646, 2.825, 0.136], [1.415, 1.845, 1.79], [5.274, 7.923, 4.374]], "Si": [[8.683, 3.064, 1.515], [10.007, 9.212, 2.158], [6.259, 7.535, 5.588], [9.643, 6.471, 2.938], [3.722, 3.84, 9.956], [7.703, 0.039, 8.267], [4.518, 3.708, 6.94], [10.28, 9.551, 7.359], [1.59, 7.42, 8.119], [7.286, 4.671, 6.408], [4.976, 9.229, 7.734], [8.766, 0.445, 0.23], [9.078, 8.393, 4.864], [2.601, 5.891, 5.746], [7.872, 2.344, 4.268], [9.467, 1.543, 6.487]], "Sr": [[5.088, 3.382, 2.424], [0.693, 5.818, 0.349], [2.421, 1.248, 7.228], [0.678, 3.301, 3.853], [4.647, 0.358, 0.146], [4.985, 0.239, 4.808]], "Ta": [[3.995, 7.355, 2.896], [0.993, 2.19, 10.635], [2.271, 0.222, 2.962], [4.175, 7.278, 10.532], [7.327, 5.969, 0.89], [10.547, 4.547, 7.398]]}}, "run_times": ["a learned potential's quench at 7 K/ps in LAMMPS, 4 melts to a run, 4 runs (398 to 402 atoms): 2,687 to 4,129 s each on 4 vCPUs (AMD EPYC).", "a learned potential's quench of 6 small cells in LAMMPS (81 atoms): 220 s on 4 vCPUs (AMD EPYC).", "r²SCAN relaxation, 6 runs (79 to 81 atoms): 52 to 96 s each on 16 vCPUs (Intel Xeon).", "r²SCAN single point, 6 runs (79 to 81 atoms): 6 to 24 s each on 16 vCPUs (AMD EPYC, Intel Xeon).", "HSE06 single point, 6 runs (79 to 81 atoms): 14 to 35 s each on 16 vCPUs (AMD EPYC, Intel Xeon)."]}